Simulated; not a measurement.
{"formula": "Sc2Ir5Sn", "space_group": "Pbam", "property": "orbital make-up of the electronic states", "method": {"name": "r²SCAN, with Löwdin's projections of the states", "program": "our DFT code", "known_error": "In our tests on 61 crystals, our DFT code and VASP agreed within 0.05 eV on a centre and 1 point on a share nine times in ten, but another choice of orbitals often changes a share by 10 to 60% of itself, and typically moves a centre by 0.1 eV, or by 0.3 for an early metal's d and 0.7 for a metal's p."}, "notes": ["Our DFT code projects the states on free atoms' orbitals, made orthogonal by Löwdin's method, and our own script averages over energy, so counts and shares are approximate.", "A shell's centre is the mean energy of the middle 80% of its filled states, over all its element's atoms, and its marks are the means around their 10% and 90% points. Its count includes its share of the bonds, so a formally empty shell has one too.", "Energies are from the Fermi level, and states are counted down to −12 eV, or −17 for Sc 3d, Sn 5s and Sn 5p. A shell may have gaps between its marks, so its centre is a mean and needn't be a level. Weight in a distant band can pull a mark far out, and the centre too.", "Densities of states are of both spins, and are converged to about 5%, except beside narrow peaks and in dips. Those at the Fermi level are averaged over about 0.1 eV, so beside a steep edge they take in its tail.", "The rest of the states lies in shells that aren't named, such as most elements' outer s, or in no orbital, as between the atoms. Most metals' empty p shells aren't projected on, so their neighbours' counts and shares take in part of that weight.", "The d shell of Sc is wide enough to take in part of the neighbours' states, so its weight in the filled states and at the Fermi level can be too high.", "These states are calculated without spin–orbit coupling, which would split Ir 5d and Sn 5p."], "structure": {"cell": {"a": 5.548, "b": 11.105, "c": 4.094}, "sites": [["Sc", "4g", 0.2062, 0.1372, 0], ["Ir", "2b", 0, 0, 0.5], ["Ir", "4g", 0.2199, 0.3801, 0], ["Ir", "4h", 0.0376, 0.7564, 0.5], ["Sn", "2d", 0, 0.5, 0.5]], "relaxed_in": "r²SCAN", "starting_structure": "a guess, made by putting other elements into another crystal's structure, and relaxing or resizing it with learned potentials"}, "values": {"filled_shells": {"Sc 3d": {"electrons_per_atom": 1.9, "centre_eV": -2.71, "lower_mark_eV": -5.4, "upper_mark_eV": -0.6}, "Ir 5d": {"electrons_per_atom": 8.0, "centre_eV": -2.75, "lower_mark_eV": -4.9, "upper_mark_eV": -0.8}, "Sn 5s": {"electrons_per_atom": 1.3, "centre_eV": -8.64, "lower_mark_eV": -10.0, "upper_mark_eV": -3.4}, "Sn 5p": {"electrons_per_atom": 2.9, "centre_eV": -4.09, "lower_mark_eV": -6.6, "upper_mark_eV": -0.9}}, "states_at_the_fermi_level_per_eV_per_atom": 0.4, "mean_states_per_eV_per_atom_in_ranges_from_the_fermi_level": {"−1.5 to 0 eV": 1.07, "−0.3 to 0 eV": 0.54, "0 to 0.3 eV": 0.33, "0 to 1.5 eV": 0.28}, "shares_at_the_fermi_level_percent": {"Ir 5d": 70, "Sc 3d": 10, "Sn 5p": 5, "Sn 5s": 1, "the rest": 14}, "states_at_the_fermi_level_per_eV_per_atom_of_its_element": {"Sc 3d": 0.16, "Ir 5d": 0.45, "Sn 5s": 0.03, "Sn 5p": 0.17}}, "ground_state": {"method": "r²SCAN", "program": "our DFT code", "energy_above_hull_meV_per_atom": 0, "magnetic_order": "none"}, "notes_on_the_results": {"notes": ["Within 1.5 eV of the Fermi level the density of states, per eV and atom and averaged over about 0.1 eV, is highest (1.39) at the lower end of that range. Within 1.5 eV of the Fermi level it is lowest (0.088) at +1.25 eV."]}, "run_times": {"this_property": ["Our DFT code, r²SCAN single point with density of states (16 atoms, 252 k-points, 1,152-point k-mesh for the density of states): 54 s on 16 vCPUs (AMD EPYC)."]}}